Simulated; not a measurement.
{"property": "segregation of a dopant, solute or vacancy to a planar fault", "host": "TiSi2", "host_structure": "C54", "fault": "stacking fault on (0 0 1), with a shift of 1/4[1 1 0]", "guest": "Hf on a site of Ti", "series": ["Guests on sites of Ti at the stacking fault on (0 0 1), with a shift of 1/4[1 1 0] in C54 TiSi2"], "definition": "A segregation energy is that of the cell with the guest at a site, less that with it at the reference, 11.8 Å from the fault's middle. A negative one means that the fault binds the guest.", "method": "r²SCAN, with plane waves and PAW, in a fixed periodic cell of 108 sites, in which the faults lie 26 Å apart and the guest 8.2 Å from its images. The learned potential PET-MAD, which knows no charge, relaxed 15 starts, with the guest or its neighbours pushed off each site. r²SCAN relaxed every atom, from each ideal site, keeping each start's symmetry. The plane waves faded out smoothly about a cutoff of 360 eV, with Gaussian smearing of 0.2 eV, and energies are taken to zero width. It was relaxed on 3×3×1 k-points, and its energy is on 9×9×2. The DFT code's search for lower electronic states ran on each final structure, on the coarser mesh, and included magnetic ones. PBEsol and RPBE repeated the main sites as single points on r²SCAN's structures, at 330 and 330 eV. The structures were scaled by 0.996 for PBEsol and 1.011 for RPBE, which brings the pure host to that functional's own volume. There is no spin–orbit coupling, and no vibration or temperature. Neighbours are listed out to 3.07 Å, or to 1.22 times the nearest one's distance if that is more.", "known_errors": "These segregation energies haven't been checked against measurements. Wider or longer cells, or denser k-meshes, moved the energies of ten substitutional solutes in nonmagnetic elemental metals by 0.005 eV (5%) on average, and at most by 0.02. Larger cells weren't tried in compounds. A search with three times the starts and no symmetry changed one of 13 cases drawn at random, none of them an interstitial, by over 0.01 eV. That was Ni in TiN, by 0.06, which can leave its site in several directions. A metal's expansion is an estimate, corrected by the finer mesh's stress and a guessed stiffness, and can differ by 0.05 Å from its relaxed structure's.", "segregation_energy_on_the_site_nearest_the_fault's_middle_eV": {"r2SCAN": -0.044, "PBEsol": -0.041, "RPBE": -0.043}, "agreement": "The methods agree on the sign. They span 0.003, or 7% of their mean size.", "lowest_site_near_the_fault": {"height_ang": 3.2, "segregation_energy_eV": {"r2SCAN": -0.063, "PBEsol": -0.059, "RPBE": -0.061}}, "sites": [{"height_ang": 1.09, "segregation_energy_eV": {"r2SCAN": -0.044, "PBEsol": -0.041, "RPBE": -0.043}, "r2SCAN": {"without_the_guest": {"neighbours_ang": "2 Si at 2.551, 2 Si at 2.574, 2 Si at 2.710, 2 Si at 2.740, 2 Si at 2.804", "bader_charge_e": 1.25}, "neighbours_ang": "2 Si at 2.619, 2 Si at 2.639, 2 Si at 2.755, 2 Si at 2.778, 2 Si at 2.840, 2 Ti at 3.186", "move_off_the_site_ang": 0.01, "bader_charge_e": 1.32, "segregation_on_the_coarser_mesh_eV": -0.049}}, {"height_ang": 3.2, "segregation_energy_eV": {"r2SCAN": -0.063, "PBEsol": -0.059, "RPBE": -0.061}, "r2SCAN": {"without_the_guest": {"neighbours_ang": "2 Si at 2.562, 2 Si at 2.569, 2 Si at 2.720, 2 Si at 2.759, 2 Si at 2.775", "bader_charge_e": 1.25}, "neighbours_ang": "2 Si at 2.628, 2 Si at 2.635, 2 Si at 2.763, 2 Si at 2.794, 2 Si at 2.814, 2 Ti at 3.181", "move_off_the_site_ang": 0.01, "bader_charge_e": 1.32, "segregation_on_the_coarser_mesh_eV": -0.068}}, {"height_ang": 5.37, "segregation_energy_eV": {"r2SCAN": 0.009}, "r2SCAN": {"without_the_guest": {"neighbours_ang": "2 Si at 2.537, 2 Si at 2.558, 2 Si at 2.727, 2 Si at 2.740, 2 Si at 2.786", "bader_charge_e": 1.25}, "neighbours_ang": "2 Si at 2.604, 2 Si at 2.623, 2 Si at 2.768, 2 Si at 2.778, 2 Si at 2.823", "move_off_the_site_ang": 0.01, "bader_charge_e": 1.31, "segregation_on_the_coarser_mesh_eV": 0.007}}, {"height_ang": 9.62, "segregation_energy_eV": {"r2SCAN": 0.004}, "r2SCAN": {"without_the_guest": {"neighbours_ang": "4 Si at 2.545, 4 Si at 2.739, 2 Si at 2.775", "bader_charge_e": 1.25}, "neighbours_ang": "4 Si at 2.611, 4 Si at 2.778, 2 Si at 2.812", "move_off_the_site_ang": 0.0, "bader_charge_e": 1.31, "segregation_on_the_coarser_mesh_eV": 0.002}}, {"height_ang": 11.75, "role": "the reference", "stands_at_eV": 0.0, "r2SCAN": {"without_the_guest": {"neighbours_ang": "4 Si at 2.546, 4 Si at 2.738, 2 Si at 2.777", "bader_charge_e": 1.25}, "neighbours_ang": "4 Si at 2.612, 4 Si at 2.777, 2 Si at 2.813", "move_off_the_site_ang": 0.0, "bader_charge_e": 1.31}}], "relaxation_volume_at_the_reference_from_the_cell's_pressure_r2SCAN_ang3": 6.2, "clean_fault_r2SCAN": {"energy_mJ_per_m2": 186, "expansion_along_the_normal_ang": 0.08, "volume_for_each_site_ang3": 14.01}, "perfect_crystal_r2SCAN": {"space_group": "Fddd (70)", "unstrained_cell_to_which_the_indices_refer": {"a_ang": 8.228, "b_ang": 4.778, "c_ang": 8.523, "alpha": 90.0, "beta": 90.0, "gamma": 90.0}, "bulk_modulus_at_fixed_shape_and_sites_GPa": 151}, "structures_r2SCAN": {"about": "The atoms are those nearest the guest, in Å from it, with z along the fault's normal.", "cell_ang": [[7.115, 4.132, 0.0], [-7.157, 4.132, 0.0], [-1.179, -2.066, 25.653]], "at_a_height_of_1.09_ang": ["Hf 0.000 0.000 0.000", "Si 1.264 -0.704 2.182", "Si -1.265 0.708 2.183", "Si -1.189 -0.768 -2.227", "Si 1.196 0.758 -2.229", "Si 2.401 -1.352 -0.024", "Si -2.402 1.349 -0.022", "Si 2.430 1.344 -0.017", "Si -2.431 -1.347 -0.020", "Si -0.039 2.837 -0.021", "Si 0.038 -2.841 -0.019", "Ti 1.175 2.060 2.126", "Ti -1.178 -2.062 2.126", "Ti -1.194 2.051 -2.202", "Ti 1.200 -2.065 -2.202", "Si -3.541 -0.693 2.135", "Si 3.541 0.696 2.136", "Si 1.200 3.398 -2.177", "Si 1.173 -3.441 2.141", "Si -3.598 0.731 -2.180", "Si 3.605 -0.741 -2.177", "Si -1.145 -0.675 4.285", "Si 1.149 0.675 4.285", "Si 0.022 1.362 -4.342", "Si -0.016 -1.379 -4.341", "Ti 3.577 -2.067 2.139"], "at_the_reference": ["Hf 0.000 0.000 0.000", "Si -1.252 0.689 -2.185", "Si -0.027 -1.430 2.186", "Si 1.255 -0.684 -2.186", "Si 0.027 1.429 2.186", "Si 0.045 -2.776 0.001", "Si -2.388 1.414 0.004", "Si 2.391 -1.412 0.005", "Si -0.043 2.778 0.001", "Si -2.433 -1.412 0.003", "Si 2.435 1.413 0.003", "Ti -1.171 -2.058 -2.132", "Ti 1.177 2.065 -2.132", "Ti -2.371 0.003 2.140", "Ti 2.374 -0.001 2.139", "Si -3.545 -0.672 -2.136", "Si -2.341 -2.746 2.137", "Si 3.548 0.677 -2.136", "Si -1.185 3.465 -2.138", "Si 2.422 -2.746 2.139", "Si -1.156 -0.676 -4.276", "Si 1.160 0.684 -4.276", "Si 1.164 0.670 4.283", "Si -1.164 -0.674 4.282", "Ti -3.575 2.070 -2.144", "Ti 0.023 -4.131 2.151"]}, "run_times": ["r²SCAN relaxation of the perfect crystal, in the DFT code (6 atoms): 77 s on 8 vCPUs (AMD EPYC).", "a search of a boundary's structures on the learned potential PET-MAD (36 atoms): 45 s on 16 vCPUs (AMD EPYC).", "r²SCAN relaxation of a fault, with single points of it and of the perfect crystal, in the DFT code (36 atoms): 435 s on 16 vCPUs (AMD EPYC).", "a search of a guest's sites and forms on the learned potential PET-MAD (108 atoms): 33 s on 16 vCPUs (AMD EPYC).", "r²SCAN runs of the wide cell without a guest, in the DFT code, 2 runs (108 atoms): 109 to 273 s each on 16 vCPUs (AMD EPYC).", "r²SCAN relaxation and single point of a guest at one site, in the DFT code, 5 runs (108 atoms): 346 to 1,242 s each on 16 vCPUs (AMD EPYC, Intel Xeon).", "PBEsol search for the perfect crystal's volume, in the DFT code (6 atoms): 32 s on 8 vCPUs (AMD EPYC).", "PBEsol single points on r²SCAN's structures, in the DFT code, 3 runs (108 atoms): 192 to 287 s each on 16 vCPUs (AMD EPYC).", "RPBE search for the perfect crystal's volume, in the DFT code (6 atoms): 28 s on 8 vCPUs (AMD EPYC).", "RPBE single points on r²SCAN's structures, in the DFT code, 3 runs (108 atoms): 200 to 336 s each on 16 vCPUs (AMD EPYC)."]}